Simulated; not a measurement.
{"series": "Zn clusters on Si(111), with one CH₃ on each top Si atom", "what_changes": "the number of atoms", "about": "These values are gathered from the members' own records, and the series may have further members that aren't given here. A pair of members is compared in the methods that have both. The methods disagree on it if two put it in opposite orders, each by more than any stated margin, and it's otherwise too close to tell if one is within that margin. Signs are counted likewise. A percentage is null where the mean size is within the margin. Agreement between methods doesn't show that they're right.", "quantities": [{"quantity": "heaped less flat, for the whole cluster (positive if flat is lower), in eV", "methods_and_checks": ["Slab DFT in our DFT code, on the lowest flat and heaped clusters that a search with learned potentials and DFT found. Each semilocal method relaxed those, and any hybrid's or VASP's values are single points. A positive binding is a gain. One that breaks or much stretches a bond of the slab counts as reacted, and is used only where no other was found, or where most clusters react. A cluster is heaped if an atom sits on top of others, or stands over 1.2 Å above one and clearly further from the slab, so an upright one counts. Any other is called flat, and can be tilted, puckered or even three-dimensional. Either may be a saddle. This method missed our own marks against measurements. In r²SCAN+rVV10, dimers' binding on metals had a median error of 47% (0.09 eV; always guessing the measured median gives 34%), too strong in 6 of 14, with the right sign in 10 of 11 changes over 0.1 eV. Lone atoms' binding, nearly all on metals, had a median error of 26% (0.53 eV; always guessing the measured median gives 15%), too strong in 21 of 26, with the right sign in 48 of 62 changes over 0.1 eV. Whether the flat cluster of six is the lower gave the observed wetting in 50 of 59 pairs, and wrongly said 'wets' in 9 and 'does not wet' in 0, while guessing that metals alone are wetted gets 50. No nitride, silica or passivated face was among these. The search can miss a form's lowest cluster, and the slab, its mesh or a sheet's cell can be too small. A search of twice the effort from another seed, on 25 random pairs whose surface mostly stays intact, ended over 0.1 eV lower for 8 of 129 structures and as much higher for 1 (by at most 1.2 eV, or 11% of that one's binding against free atoms). It found 6 forms that the first hadn't, and missed 3. With a denser mesh (and a metal one layer thicker) or a wider sheet, the binding per atom of 12 clusters of four against free atoms moved by at most 0.09 eV (2%). Heaped less flat moved by at most 0.11 eV (10% of its mean size), but for one case whose new search missed the lowest heap, by 2.0 eV."], "members": [{"member": "2 atoms", "note": "A cluster on top may be only metastable, and bindings can't be compared between metals here.", "r²SCAN+rVV10": 0.11, "PBEsol": 0.04, "HSE06+D3(BJ)": 0.16}, {"member": "3 atoms", "note": "A cluster on top may be only metastable, and bindings can't be compared between metals here.", "r²SCAN+rVV10": 0.17, "PBEsol": 0.08, "rev-vdW-DF2": 0.11}, {"member": "4 atoms", "note": "A cluster on top may be only metastable, and bindings can't be compared between metals here.", "r²SCAN+rVV10": -0.54, "PBEsol": -0.62, "rev-vdW-DF2": -0.3, "HSE06+D3(BJ)": -0.32}, {"member": "5 atoms", "note": "A cluster on top may be only metastable, and bindings can't be compared between metals here.", "r²SCAN+rVV10": -0.46, "PBEsol": -0.51, "rev-vdW-DF2": -0.27}, {"member": "6 atoms", "note": "A cluster on top may be only metastable, and bindings can't be compared between metals here. Its own record lists doubts.", "r²SCAN+rVV10": -0.18, "PBEsol": -0.29, "rev-vdW-DF2": -0.2, "HSE06+D3(BJ)": -0.17}], "agreement": {"margin": 0.05, "all methods": {"on_each_member's_sign": {"agree": 4, "disagree": 0, "too_close_to_tell": 1}, "on_each_pair's_order": {"agree": 8, "disagree": 0, "too_close_to_tell": 2}}, "PBEsol against r²SCAN+rVV10": {"on_each_member's_sign": {"agree": 4, "disagree": 0, "too_close_to_tell": 1}, "on_each_pair's_order": {"agree": 9, "disagree": 0, "too_close_to_tell": 1}, "mean_difference": -0.08, "mean_absolute_difference_as_percent_of_the_mean_size": 27.4, "mean_absolute_difference_in_changes_between_members_as_percent_of_their_mean_size": 7.0}, "rev-vdW-DF2 against r²SCAN+rVV10": {"on_each_member's_sign": {"agree": 4, "disagree": 0}, "on_each_pair's_order": {"agree": 5, "disagree": 0, "too_close_to_tell": 1}, "mean_difference": 0.0875, "mean_absolute_difference_as_percent_of_the_mean_size": 37.8, "mean_absolute_difference_in_changes_between_members_as_percent_of_their_mean_size": 46.1}, "HSE06+D3(BJ) against r²SCAN+rVV10": {"on_each_member's_sign": {"agree": 3, "disagree": 0}, "on_each_pair's_order": {"agree": 3, "disagree": 0}, "mean_difference": 0.0933, "mean_absolute_difference_as_percent_of_the_mean_size": 33.7, "mean_absolute_difference_in_changes_between_members_as_percent_of_their_mean_size": 32.3}}}, {"quantity": "binding of the last atom, against a lone adatom, in eV", "methods_and_checks": ["Slab DFT in our DFT code, on the lowest flat and heaped clusters that a search with learned potentials and DFT found. Each semilocal method relaxed those, and any hybrid's or VASP's values are single points. A positive binding is a gain. One that breaks or much stretches a bond of the slab counts as reacted, and is used only where no other was found, or where most clusters react. A cluster is heaped if an atom sits on top of others, or stands over 1.2 Å above one and clearly further from the slab, so an upright one counts. Any other is called flat, and can be tilted, puckered or even three-dimensional. Either may be a saddle. This method missed our own marks against measurements. In r²SCAN+rVV10, dimers' binding on metals had a median error of 47% (0.09 eV; always guessing the measured median gives 34%), too strong in 6 of 14, with the right sign in 10 of 11 changes over 0.1 eV. Lone atoms' binding, nearly all on metals, had a median error of 26% (0.53 eV; always guessing the measured median gives 15%), too strong in 21 of 26, with the right sign in 48 of 62 changes over 0.1 eV. Whether the flat cluster of six is the lower gave the observed wetting in 50 of 59 pairs, and wrongly said 'wets' in 9 and 'does not wet' in 0, while guessing that metals alone are wetted gets 50. No nitride, silica or passivated face was among these. The search can miss a form's lowest cluster, and the slab, its mesh or a sheet's cell can be too small. A search of twice the effort from another seed, on 25 random pairs whose surface mostly stays intact, ended over 0.1 eV lower for 8 of 129 structures and as much higher for 1 (by at most 1.2 eV, or 11% of that one's binding against free atoms). It found 6 forms that the first hadn't, and missed 3. With a denser mesh (and a metal one layer thicker) or a wider sheet, the binding per atom of 12 clusters of four against free atoms moved by at most 0.09 eV (2%). Heaped less flat moved by at most 0.11 eV (10% of its mean size), but for one case whose new search missed the lowest heap, by 2.0 eV."], "members": [{"member": "2 atoms", "note": "A cluster on top may be only metastable, and bindings can't be compared between metals here.", "r²SCAN+rVV10": 0.11, "PBEsol": 0.14, "rev-vdW-DF2": 0.04, "HSE06+D3(BJ)": 0.08}, {"member": "3 atoms", "note": "A cluster on top may be only metastable, and bindings can't be compared between metals here.", "r²SCAN+rVV10": 0.44, "PBEsol": 0.46, "rev-vdW-DF2": 0.17}, {"member": "4 atoms", "note": "A cluster on top may be only metastable, and bindings can't be compared between metals here.", "r²SCAN+rVV10": 0.78, "PBEsol": 0.88, "rev-vdW-DF2": 0.38}, {"member": "5 atoms", "note": "A cluster on top may be only metastable, and bindings can't be compared between metals here.", "r²SCAN+rVV10": 0.33, "PBEsol": 0.33, "rev-vdW-DF2": 0.15}, {"member": "6 atoms", "note": "A cluster on top may be only metastable, and bindings can't be compared between metals here. Its own record lists doubts.", "r²SCAN+rVV10": 0.45, "PBEsol": 0.48, "rev-vdW-DF2": 0.22}], "agreement": {"margin": 0.05, "all methods": {"on_each_member's_sign": {"agree": 4, "disagree": 0, "too_close_to_tell": 1}, "on_each_pair's_order": {"agree": 8, "disagree": 0, "too_close_to_tell": 2}}, "PBEsol against r²SCAN+rVV10": {"on_each_member's_sign": {"agree": 5, "disagree": 0}, "on_each_pair's_order": {"agree": 9, "disagree": 0, "too_close_to_tell": 1}, "mean_difference": 0.036, "mean_absolute_difference_as_percent_of_the_mean_size": 8.5, "mean_absolute_difference_in_changes_between_members_as_percent_of_their_mean_size": 14.4}, "rev-vdW-DF2 against r²SCAN+rVV10": {"on_each_member's_sign": {"agree": 4, "disagree": 0, "too_close_to_tell": 1}, "on_each_pair's_order": {"agree": 8, "disagree": 0, "too_close_to_tell": 2}, "mean_difference": -0.23, "mean_absolute_difference_as_percent_of_the_mean_size": 54.5, "mean_absolute_difference_in_changes_between_members_as_percent_of_their_mean_size": 51.4}}}, {"quantity": "energy per atom over the bulk metal, in eV", "methods_and_checks": ["Slab DFT in our DFT code, on the lowest flat and heaped clusters that a search with learned potentials and DFT found. Each semilocal method relaxed those, and any hybrid's or VASP's values are single points. A positive binding is a gain. One that breaks or much stretches a bond of the slab counts as reacted, and is used only where no other was found, or where most clusters react. A cluster is heaped if an atom sits on top of others, or stands over 1.2 Å above one and clearly further from the slab, so an upright one counts. Any other is called flat, and can be tilted, puckered or even three-dimensional. Either may be a saddle. This method missed our own marks against measurements. In r²SCAN+rVV10, dimers' binding on metals had a median error of 47% (0.09 eV; always guessing the measured median gives 34%), too strong in 6 of 14, with the right sign in 10 of 11 changes over 0.1 eV. Lone atoms' binding, nearly all on metals, had a median error of 26% (0.53 eV; always guessing the measured median gives 15%), too strong in 21 of 26, with the right sign in 48 of 62 changes over 0.1 eV. Whether the flat cluster of six is the lower gave the observed wetting in 50 of 59 pairs, and wrongly said 'wets' in 9 and 'does not wet' in 0, while guessing that metals alone are wetted gets 50. No nitride, silica or passivated face was among these. The search can miss a form's lowest cluster, and the slab, its mesh or a sheet's cell can be too small. A search of twice the effort from another seed, on 25 random pairs whose surface mostly stays intact, ended over 0.1 eV lower for 8 of 129 structures and as much higher for 1 (by at most 1.2 eV, or 11% of that one's binding against free atoms). It found 6 forms that the first hadn't, and missed 3. With a denser mesh (and a metal one layer thicker) or a wider sheet, the binding per atom of 12 clusters of four against free atoms moved by at most 0.09 eV (2%). Heaped less flat moved by at most 0.11 eV (10% of its mean size), but for one case whose new search missed the lowest heap, by 2.0 eV."], "members": [{"member": "2 atoms", "note": "A cluster on top may be only metastable, and bindings can't be compared between metals here.", "r²SCAN+rVV10": 1.52, "PBEsol": 1.47, "rev-vdW-DF2": 0.99}, {"member": "3 atoms", "note": "A cluster on top may be only metastable, and bindings can't be compared between metals here.", "r²SCAN+rVV10": 1.39, "PBEsol": 1.34, "rev-vdW-DF2": 0.94}, {"member": "4 atoms", "note": "A cluster on top may be only metastable, and bindings can't be compared between metals here.", "r²SCAN+rVV10": 1.24, "PBEsol": 1.17, "rev-vdW-DF2": 0.86}, {"member": "5 atoms", "note": "A cluster on top may be only metastable, and bindings can't be compared between metals here.", "r²SCAN+rVV10": 1.25, "PBEsol": 1.18, "rev-vdW-DF2": 0.86}, {"member": "6 atoms", "note": "A cluster on top may be only metastable, and bindings can't be compared between metals here. Its own record lists doubts.", "r²SCAN+rVV10": 1.23, "PBEsol": 1.16, "rev-vdW-DF2": 0.85}], "agreement": {"margin": 0.04, "all methods": {"on_each_member's_sign": {"agree": 5, "disagree": 0}, "on_each_pair's_order": {"agree": 7, "disagree": 0, "too_close_to_tell": 3}}, "PBEsol against r²SCAN+rVV10": {"on_each_member's_sign": {"agree": 5, "disagree": 0}, "on_each_pair's_order": {"agree": 7, "disagree": 0, "too_close_to_tell": 3}, "mean_difference": -0.062, "mean_absolute_difference_as_percent_of_the_mean_size": 4.7, "mean_absolute_difference_in_changes_between_members_as_percent_of_their_mean_size": 8.2}, "rev-vdW-DF2 against r²SCAN+rVV10": {"on_each_member's_sign": {"agree": 5, "disagree": 0}, "on_each_pair's_order": {"agree": 7, "disagree": 0, "too_close_to_tell": 3}, "mean_difference": -0.426, "mean_absolute_difference_as_percent_of_the_mean_size": 32.1, "mean_absolute_difference_in_changes_between_members_as_percent_of_their_mean_size": 50.7}}}]}